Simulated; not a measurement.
{"material": "P6₃/mmc Zr₂N₂S(0001) on R-3m GeSb₂Te₄(0001)", "family": "junctions of semiconductors and insulators", "design": {"substrate": "GeSb2Te4", "film": "Zr2N2S", "fit": 1}, "method": "One abrupt interface between two stoichiometric slabs in vacuum, at 0 K, with the film strained to the substrate. Indices are on the axes of each space group's standard setting. Each crystal was relaxed beforehand in r²SCAN+rVV10 in VASP. The learned potential PET-MAD ranked its faces and endings, and with D3 chose the arrangement, and but for magnetic metals and some other magnets set the film's thinning and inner displacements and each slab's far face, which DFT holds as they are. r²SCAN+rVV10 in our DFT code (PAW, 480 eV, dipole correction) relaxed up to 6 Å on each side of the interface, and the same atoms of each slab alone, for up to three pairs of endings. The values are those of the pair with the highest work of separation less the cost of its two cuts, which is the potential's less what the bare slabs gain in DFT. Band edges are those of the unstrained bulk crystals in HSE06, plus any spin–orbit shift, lined up by the atoms' potentials in each slab's middle, and followed to the interface along any field there. The spin–orbit shifts of GeSb₂Te₄ are HSE06's own, on that build. They're how far the whole zone's edges move, against the mean potential, when the coupling is turned on. The spin–orbit shifts of Zr₂N₂S are from r²SCAN in VASP.", "check_against_measurements": {"summary": "The valence offsets were compared with published measurements on 103 pairs, whatever face was measured, and the conduction offsets on 40, many of them derived from measured gaps. They were 0.91 and 0.93 eV off (root mean square). Half of the valence offsets were within 0.38 eV, but 19 missed by over 1 eV, and the worst by 3.9 eV. Sorted afterwards, those with a face that is said to be made neutral by a partly filled plane, or with a warning of a field, did no better than predicting no change, and those with a gap of over 6 eV were about 1.2 eV off. The work and the dipole are unchecked. About a fifth of the library was added after this comparison: most of its magnets, ordered alloys and semimetals, every crystal of over 24 atoms, and those with Pr, Nd or a noble gas.", "properties": {"valence offset": {"bar": "missed, with a mean error in a change of 0.92 eV, against a bar of 0.35 and 1.76 for predicting no change", "least_change_taken_as_resolved": "0.95 eV"}, "conduction offset": {"bar": "missed, with a mean error in a change of 0.70 eV, against a bar of 0.35 and 1.42 for predicting no change", "least_change_taken_as_resolved": "0.95 eV"}}}, "known_limit": "Our DFT code often warns that a k-mesh, which is shifted off Γ, lacks the crystal's symmetry. For 107 bulk crystals with that warning, the HSE06 gaps were within 0.1 eV of VASP's. Its effect on the slabs is untested.", "warnings": ["GeSb₂Te₄ is a small ordered cell, which stands for a crystal whose mixed atoms are usually disordered. Its gap and band edges may differ from a random one's by a few tenths of an eV.", "Nothing tests how far the two crystals would react in time, or whether this interface could be grown. Other faces, endings or oxygen contents can give very different values."], "caution": "Some of these results are doubtful; see the notes after them.", "substrate": {"formula": "GeSb2Te4", "space_group": "R-3m", "lattice_lengths_A": [4.26, 4.26, 41.25], "face": "(0001)", "cells_in_the_ending": 1, "outer_planes_before_relaxing": "Te, Sb at 1.7 Å", "on_the_relaxed_bare_face": "each element's outermost atom lies at a depth of 0.0 Å for Te, 1.7 Å for Sb and 5.4 Å for Ge", "hse06_gap_eV": 0.12, "r2scan_rvv10_gap_without_spin_orbit_coupling_eV": 0.31, "spin_orbit_coupling_included": true, "bare_ionisation_energy_eV": 4.57, "bare_electron_affinity_eV": 4.44}, "film": {"formula": "Zr2N2S", "space_group": "P6_3/mmc", "lattice_lengths_A": [3.612, 3.612, 12.842], "face": "(0001)", "cells_in_the_ending": 1, "outer_planes_before_relaxing": "N, Zr at 0.4 Å, S at 2.3 Å", "on_the_relaxed_bare_face": "each element's outermost atom lies at a depth of 0.0 Å for N, 0.5 Å for Zr and 2.3 Å for S", "note": "The lattice lengths are the unstrained crystal's, and the bare levels the strained film's.", "hse06_gap_eV": 1.43, "r2scan_rvv10_gap_without_spin_orbit_coupling_eV": 0.88, "spin_orbit_coupling_included": true, "bare_ionisation_energy_eV": 5.7, "bare_electron_affinity_eV": 4.27}, "fit": "4 cells of Zr₂N₂S(0001) on 3 of GeSb₂Te₄(0001), with [2-1-10] along [10-10], in 47.1 Å² and 122 atoms; the film is strained by +2.1% and +2.1% in the plane and −1.4% along its normal", "values": {"valence_offset_eV": -0.87, "conduction_offset_eV": 0.43, "work_of_separation_J_per_m2": 0.35, "shortest_distance_across_A": 3.11, "interface_dipole_eV": 0.25, "alignment": "straddling (type I), with the lower conduction edge in GeSb₂Te₄ and the higher valence edge in GeSb₂Te₄"}, "standard_errors": {}, "definitions": {"valence_offset_eV": "The film's valence edge less the substrate's.", "conduction_offset_eV": "The film's conduction edge less the substrate's.", "work_of_separation_J_per_m2": "The energy to part the interface into two relaxed slabs, with the film still strained.", "shortest_distance_across_A": "The shortest distance between an atom of the substrate and one of the film.", "interface_dipole_eV": "How far joining raises the film's levels against the substrate's, from where a common vacuum level puts them."}, "search": ["the learned potential PET-MAD, with D3's dispersion, relaxed 32 placings, and has a work of separation of 0.40 J/m² for this one", "GeSb₂Te₄ ends, before relaxing and in one cell of its face, in Te, Sb at 1.7 Å", "Zr₂N₂S ends, before relaxing and in one cell of its face, in N, Zr at 0.4 Å, S at 2.3 Å"], "other_endings": [], "bonding": "shortest distance across 3.11 Å (N–Te, the film's atom first); contacts within 1.17 times their covalent radii and 0.7 Å of both atoms' shortest: Zr–Te 6.4 per nm² at 3.41 Å", "structure": {"cell_A": [[0.0, 7.378, 0.0], [-6.39, -3.689, 0.0], [0.0, 0.0, 64.0]], "symbols": "Te Sb Te Ge Te Sb Te Te Sb Te Ge Te Sb Te Te Sb Te Ge Te Sb Te Te Sb Te Ge Te Sb Te Te Sb Te Ge Te Sb Te Te Sb Te Ge Te Sb Te N Zr S Zr N N Zr S Zr N N Zr S Zr N N Zr S Zr N N Zr S Zr N N Zr S Zr N N Zr S Zr N N Zr S Zr N N Zr S Zr N N Zr S Zr N N Zr S Zr N N Zr S Zr N N Zr S Zr N N Zr S Zr N N Zr S Zr N N Zr S Zr N", "substrate_atoms": 42, "positions_from_the_learned_potential_A": [[-4.26, 2.46, 6.57], [-2.12, 1.23, 8.27], [-4.26, 0.0, 10.28], [-4.26, 2.46, 11.94], [-2.13, 1.23, 13.63], [-2.13, 3.69, 15.63], [-4.26, 2.46, 17.33], [-2.13, 1.23, 20.29], [-4.26, 0.0, 21.99], [-4.26, 2.46, 24.0], [-2.13, 1.23, 25.69], [-2.17, 3.64, 27.35], [-4.26, 2.45, 29.27], [-2.04, 1.11, 31.07], [-6.39, -1.23, 6.57], [-4.25, 4.92, 8.27], [-6.39, -3.69, 10.28], [-6.39, -1.23, 11.94], [-4.26, 4.92, 13.63], [-4.26, -0.0, 15.63], [-6.39, -1.23, 17.33], [-4.26, -2.46, 20.29], [-6.39, -3.69, 21.99], [-6.39, -1.23, 24.0], [-4.26, -2.46, 25.69], [-4.29, 0.06, 27.35], [-0.0, 2.45, 29.39], [-4.21, -2.33, 31.07], [-2.13, 6.15, 6.57], [-6.38, 1.23, 8.27], [-2.13, 3.69, 10.28], [-2.13, 6.15, 11.94], [-0.0, 4.92, 13.63], [-0.0, 7.38, 15.63], [-2.13, 6.15, 17.33], [-0.0, 4.92, 20.29], [-2.13, 3.69, 21.99], [-2.13, -1.23, 24.0], [-0.0, 4.92, 25.69], [-6.32, 3.68, 27.35], [-2.13, 6.14, 29.38], [-0.15, 4.89, 31.07], [-1.06, 4.29, 57.43], [-2.12, 6.13, 56.93], [-3.19, 4.29, 55.07], [-2.13, 6.14, 53.19], [-1.06, 4.29, 52.78], [-2.13, 6.14, 51.05], [-1.06, 4.29, 50.63], [-3.19, 4.29, 48.75], [-1.06, 4.29, 46.87], [-2.13, 6.13, 46.45], [-1.06, 4.29, 44.72], [-2.13, 6.13, 44.3], [-3.19, 4.29, 42.42], [-2.13, 6.14, 40.54], [-1.06, 4.29, 40.12], [-2.13, 6.13, 38.39], [-1.06, 4.29, 37.98], [-3.21, 4.3, 36.11], [-1.06, 4.32, 34.23], [-2.13, 6.14, 33.81], [-1.06, 0.6, 57.43], [-2.12, 2.44, 56.93], [-3.19, 0.6, 55.07], [-2.13, 2.45, 53.19], [-1.06, 0.6, 52.78], [-2.13, 2.45, 51.05], [-1.06, 0.6, 50.63], [-3.19, 0.6, 48.75], [-1.06, 0.6, 46.87], [-2.13, 2.44, 46.45], [-1.06, 0.6, 44.72], [-2.13, 2.44, 44.3], [-3.19, 0.6, 42.42], [-2.13, 2.45, 40.54], [-1.06, 0.6, 40.12], [-2.13, 2.45, 38.39], [-1.06, 0.6, 37.98], [-3.19, 0.61, 36.11], [-1.09, 0.61, 34.24], [-2.16, 2.53, 33.81], [-4.25, 2.45, 57.43], [-5.32, 4.29, 56.93], [-6.39, 2.44, 55.07], [-5.32, 4.29, 53.19], [-4.26, 2.45, 52.78], [-5.32, 4.29, 51.05], [-4.26, 2.45, 50.63], [-6.39, 2.44, 48.75], [-4.26, 2.44, 46.87], [-5.32, 4.29, 46.45], [-4.26, 2.44, 44.72], [-5.32, 4.29, 44.3], [-6.39, 2.44, 42.42], [-5.32, 4.29, 40.54], [-4.26, 2.45, 40.12], [-5.32, 4.29, 38.39], [-4.26, 2.45, 37.99], [-0.01, 6.12, 36.11], [-4.26, 2.45, 34.31], [-5.39, 4.25, 33.81], [-4.25, -1.24, 57.43], [-5.32, 0.6, 56.93], [-6.39, -1.25, 55.07], [-5.32, 0.6, 53.19], [-4.26, -1.24, 52.78], [-5.32, 0.6, 51.05], [-4.26, -1.24, 50.63], [-6.39, -1.25, 48.75], [-4.26, -1.25, 46.87], [-5.32, 0.6, 46.45], [-4.26, -1.25, 44.72], [-5.32, 0.6, 44.3], [-6.39, -1.25, 42.42], [-5.32, 0.6, 40.54], [-4.26, -1.24, 40.12], [-5.32, 0.6, 38.39], [-4.26, -1.24, 37.98], [-0.0, 2.45, 36.09], [-4.26, -1.25, 34.24], [-5.26, 0.59, 33.81]], "relaxed_positions_A": [[-4.26, 2.46, 6.57], [-2.12, 1.23, 8.27], [-4.26, 0.0, 10.28], [-4.26, 2.46, 11.94], [-2.13, 1.23, 13.63], [-2.13, 3.69, 15.63], [-4.26, 2.46, 17.33], [-2.13, 1.23, 20.29], [-4.26, 0.0, 21.99], [-4.26, 2.46, 24.0], [-2.13, 1.23, 25.69], [-2.16, 3.64, 27.34], [-4.26, 2.46, 29.25], [-2.06, 1.13, 31.06], [-6.39, -1.23, 6.57], [-4.25, 4.92, 8.27], [-6.39, -3.69, 10.28], [-6.39, -1.23, 11.94], [-4.26, 4.92, 13.63], [-4.26, 0.0, 15.63], [-6.39, -1.23, 17.33], [-4.26, -2.46, 20.29], [-6.39, -3.69, 21.99], [-6.39, -1.23, 24.0], [-4.26, -2.46, 25.69], [-4.29, 0.05, 27.34], [-0.0, 2.46, 29.4], [-4.21, -2.35, 31.06], [-2.13, 6.15, 6.57], [-6.38, 1.23, 8.27], [-2.13, 3.69, 10.28], [-2.13, 6.15, 11.94], [0.0, 4.92, 13.63], [0.0, 7.38, 15.63], [-2.13, 6.15, 17.33], [0.0, 4.92, 20.29], [-2.13, 3.69, 21.99], [-2.13, -1.23, 24.0], [0.0, 4.92, 25.69], [-6.33, 3.69, 27.34], [-2.13, 6.15, 29.37], [-0.13, 4.91, 31.06], [-1.06, 4.29, 57.48], [-2.13, 6.14, 56.98], [-3.2, 4.29, 55.12], [-2.13, 6.14, 53.24], [-1.07, 4.29, 52.83], [-2.13, 6.14, 51.1], [-1.07, 4.29, 50.68], [-3.2, 4.29, 48.8], [-1.07, 4.29, 46.92], [-2.13, 6.14, 46.5], [-1.07, 4.29, 44.77], [-2.13, 6.14, 44.35], [-3.2, 4.29, 42.47], [-2.13, 6.14, 40.59], [-1.07, 4.29, 40.17], [-2.13, 6.14, 38.44], [-1.07, 4.29, 38.02], [-3.19, 4.3, 36.16], [-1.07, 4.3, 34.28], [-2.13, 6.14, 33.82], [-1.06, 0.6, 57.48], [-2.13, 2.45, 56.98], [-3.2, 0.6, 55.12], [-2.13, 2.45, 53.24], [-1.07, 0.6, 52.83], [-2.13, 2.45, 51.1], [-1.07, 0.61, 50.68], [-3.2, 0.6, 48.8], [-1.07, 0.6, 46.92], [-2.13, 2.45, 46.5], [-1.07, 0.6, 44.77], [-2.13, 2.45, 44.35], [-3.2, 0.6, 42.47], [-2.13, 2.45, 40.59], [-1.07, 0.6, 40.17], [-2.13, 2.45, 38.44], [-1.07, 0.61, 38.02], [-3.19, 0.6, 36.16], [-1.07, 0.6, 34.28], [-2.15, 2.52, 33.83], [-4.26, 2.45, 57.48], [-5.32, 4.29, 56.98], [-6.39, 2.45, 55.12], [-5.33, 4.3, 53.24], [-4.26, 2.45, 52.83], [-5.33, 4.3, 51.1], [-4.26, 2.45, 50.68], [-6.39, 2.45, 48.8], [-4.26, 2.45, 46.92], [-5.33, 4.29, 46.5], [-4.26, 2.45, 44.77], [-5.33, 4.29, 44.35], [-6.39, 2.45, 42.47], [-5.33, 4.3, 40.59], [-4.26, 2.45, 40.17], [-5.33, 4.29, 38.44], [-4.26, 2.45, 38.03], [-0.01, 6.14, 36.16], [-4.26, 2.45, 34.34], [-5.38, 4.25, 33.83], [-4.26, -1.24, 57.48], [-5.32, 0.6, 56.98], [-6.39, -1.24, 55.12], [-5.33, 0.61, 53.24], [-4.26, -1.24, 52.83], [-5.33, 0.61, 51.1], [-4.26, -1.24, 50.68], [-6.39, -1.24, 48.8], [-4.26, -1.24, 46.92], [-5.33, 0.6, 46.5], [-4.26, -1.24, 44.77], [-5.33, 0.6, 44.35], [-6.39, -1.24, 42.47], [-5.33, 0.61, 40.59], [-4.26, -1.24, 40.17], [-5.33, 0.61, 38.44], [-4.26, -1.24, 38.02], [-0.0, 2.45, 36.14], [-4.25, -1.24, 34.28], [-5.26, 0.59, 33.83]], "largest_force_eV_per_A": 0.042}, "notes_on_the_results": {"warnings": ["Spin–orbit coupling may close or invert GeSb₂Te₄'s gap, so its edges may be out by a few tenths of an eV.", "The comparison with measurements had no search of the whole zone, and took every spin–orbit shift from r²SCAN, so it doesn't test how the edges of GeSb₂Te₄ are found here."]}, "run_times": ["structure search with the learned potential PET-MAD and D3 (122 atoms): 153 s on 16 vCPUs (Intel Xeon).", "r²SCAN+rVV10 potentials and edges of a bulk crystal in our DFT code, 2 runs (7 to 10 atoms): 8 to 18 s each on 16 vCPUs (AMD EPYC, Intel Xeon).", "HSE06 band edges of a bulk crystal in our DFT code, 2 runs (7 to 10 atoms): 9 to 31 s each on 16 vCPUs (AMD EPYC).", "r²SCAN+rVV10 relaxation of a slab in our DFT code, 3 runs (42 to 122 atoms): 52 to 953 s each on 16 vCPUs (AMD EPYC, Intel Xeon).", "r²SCAN+rVV10 single point of a slab in our DFT code, 3 runs (42 to 122 atoms): 33 to 321 s each on 16 vCPUs (AMD EPYC, Intel Xeon).", "HSE06 band edges of GeSb₂Te₄, at listed points and over the zone, in our DFT code (7 atoms): 35 s on 16 vCPUs (Intel Xeon).", "HSE06 band edges of GeSb₂Te₄ over the zone, without and with spin–orbit coupling, each started from r²SCAN, in our DFT code (7 atoms): 131 s on 16 vCPUs (Intel Xeon).", "HSE06 band edges of Zr₂N₂S, at listed points and over the zone, in our DFT code (10 atoms): 14 s on 16 vCPUs (AMD EPYC)."]}